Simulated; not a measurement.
{"series": "Thermal ALD from WBr5 and Si2H6", "what_changes": "the film or its face", "about": "These values are gathered from the members' own records, and the series may have further members that aren't given here. A pair of members is compared in the methods that have both. The methods disagree on it if two put it in opposite orders, each by more than any stated margin, and it's otherwise too close to tell if one is within that margin. Signs are counted likewise. A percentage is null where the mean size is within the margin. Agreement between methods doesn't show that they're right.", "quantities": [{"quantity": "the lowest temperature at which the film grows, limited or not, in K", "methods_and_checks": ["Our own mean-field simulations of thermal ALD on one face of the film, every 25 °C from 50 to 650 °C, with rate constants from plane-wave DFT: rev-vdW-DF2's structures and vibrations, and each functional's single points. Doses are 10 Pa of the precursor for 2 s and 100 Pa of each co-reactant for 10 s. optB88-vdW is close kin to rev-vdW-DF2, and RPBE has no dispersion, which can give a molecule a false barrier to landing. The model has only the film's own surface and buries free carbon only where a quantity says so, so it can miss the decomposition that ends a real window. It assumes that by-products never return, so that an uphill cycle can run, that a dose of Si or B limits itself, and that just one layer of a compound film can react in a cycle, and mixes freely. It also assumes that H and a co-reactant's own species don't crowd the precursor's, though in DFT's layers they do. Many windows rest on that, so a note gives rev-vdW-DF2's value with shared crowding where it differs. Each cycle has its own list of steps, whose choice can change a carbon-bearing precursor's growth hundreds of times, and decide whether there is any. A full layer can jam, since a step's products need their whole size in it, which can give a false lack of growth. Growth can be very sensitive to those sizes: making one residue 7% smaller cut one cycle's a hundredfold, and giving fragments that differ only in H their own sizes, in place of one, moved some onsets by over 200 K, in several functionals alike. Growth counts as the film's where it's near its composition, the precursor doesn't go on depositing with its residues, and no one foreign solid stays favoured, with over one atom a nm² of its foreign elements on the face, through all the doses (in unlimited growth, the precursor's) of the last cycle, or of most of the last ones where they swing. One usually is after some dose, so a real film may be impure. Growth doesn't count as self-limited where a longer dose of the precursor, or of a co-reactant with Al or Zn, was found to raise the deposit steeply, to several layers. All four functionals put every checked deposition from a halide, a carbonyl or RuO4 too far uphill, by about half of its enthalpy's mean size, so a lack of growth, or etching, may be false even where they agree. This model missed our pass mark against published processes (70% of each outcome right, and temperatures within 50 K, better than guessing their median and 75% in order). So did an earlier version, whose cases guided its changes. It ran at its own doses, on flat faces, and is fitted to no case, but wasn't built blind to any. Growth counted, self-limited or not, at any temperature that the paper tried, unless one foreign solid stayed favoured. The figures are rev-vdW-DF2's. Its new cases are too few for a pass. Of 6 processes that grew the metal, it grew it in 3, but all of those are just old cases with one more dose. In 6 that grew an oxide or a nitride, it grew no metal, but nothing else either. For 7 precursors, its temperatures of decomposition were a mean 219 K from the published ones (42% of the absolute temperature; +162 K with its sign), or 120 K (23%; +40 K) if their carbon can become graphite, against 85 K for guessing their median. Many of the published ones are only upper bounds, and one is disputed. On the old cases, which are no test of the changes, it grew the metal in 19 of the 24 that did (RPBE in 4, and rev-vdW-DF2 in 2 if every adsorbate crowds every other), and wrongly in 3 of the 11 that didn't. It was off by 78 K (16%; +58 K) in 18 lowest reported temperatures of growth, against 47 K for guessing, and by 267 K (50%; +255 K) in 8 of decomposition, or 126 K (24%; +37 K) with graphite, against 86 K. Temperatures outside 50 to 650 °C count as those ends, and without graphite 9 of the 15 precursors didn't decompose below 650 °C. Most of the processes that grew the metal burn the ligands of Ru, Rh or Ir, and none confirms the model's growth from a chloride, or of a silicide or an aluminide. The model also missed our pass mark on published processes for Co, Cu, Ni, Pt, W and four nitrides, with no silicide or aluminide among them. They were listed beforehand, but the model was then changed after runs on closely related cycles, and a few weren't calculated. In rev-vdW-DF2 it grew the metal in 13 of 15 that did (7 if every adsorbate crowds every other, and 4 in RPBE), though two of those were only a Cu precursor's own decomposition. The count stayed at 13 until more of nitrogen's steps were added, which made it 14, but that came after these results had been seen, so the gain is no test. It grew the metal in just 2 of 12 more that had been set aside as poorer tests. It grew a conducting nitride in 2 of 10 that did, and only from 450 °C. Of 28 that gave an oxide, another nitride or nothing, it wrongly grew the conductor in 11 (4 with that crowding), and nothing in 14. With O₂ or O₃ as the only co-reactant, all 12 processes of Co, Cu, Ni and W really gave oxides, but it gave the metal in 7. It was off by a mean 122 K (23% of the absolute temperature; +89 K with its sign) in 11 lowest reported temperatures of growth, most of all on the nitrides, against 79 K for guessing their median. In 11 temperatures of decomposition, many only bounds and none on Cu or Ni, it was off by 264 K (51%; +264 K), or 135 K (26%; +84 K) with graphite, against 66 K. Those figures count as 650 °C the 2 that didn't grow below that, and the 7 that didn't decompose (1 with graphite)."], "members": [{"member": "W(110)", "note": "Perhaps lower in RPBE. With shared crowding, none. The cycles already deposit from 323 K in rev-vdW-DF2 (solid WSi2), 373 K in r²SCAN+rVV10 (solid WSi2) and 323 K in optB88-vdW (solid WSi2), and only the favouring of that solid keeps this from counting. How much of it would form wasn't calculated. At 300 °C rev-vdW-DF2 favours solid WSi2 after Si2H6, by 0.54 eV an atom. The model keeps such atoms on top, for another dose to remove, so a real film may be less pure, or that solid. WBr4 (which is assumed to be as volatile as WCl4) leaves as fast as its vapour pressure in the model allows at 150 to 175 °C in rev-vdW-DF2; 75 and 125 °C in r²SCAN+rVV10; 150 to 225 °C in optB88-vdW. That rate is an upper bound, and the pressure can be several powers of ten off, so any etching, onset or end of growth there is unsure. ", "rev-vdW-DF2": 448.0, "r²SCAN+rVV10": 498.0, "optB88-vdW": 423.0, "RPBE": 323.0}, {"member": "tetragonal WSi₂(112)", "note": "None up to 923 K in RPBE. With shared crowding, 923 K. Any metal from the precursor by itself grows at this compound face's rates, though it would soon cover the face, so such growth may be false. WBr4 (which is assumed to be as volatile as WCl4) leaves as fast as its vapour pressure in the model allows at 150 °C in rev-vdW-DF2; 200 to 225 °C in optB88-vdW. That rate is an upper bound, and the pressure can be several powers of ten off, so any etching, onset or end of growth there is unsure. At 200 to 225 °C in rev-vdW-DF2 the face grows under a layer of WBr3*, whose volatility is assumed and whose size is rough, so that growth may be false. In rev-vdW-DF2 at 275 to 400 °C a dose converts or removes nearly all of the main solid in the one layer within reach, so with a deeper reach it might go on. Near or below the simulated amounts of Br* and Si*, DFT's layers rebuild the face or react, so their saturation is unsure, and a real face may go on reacting.", "rev-vdW-DF2": 473.0, "r²SCAN+rVV10": 598.0, "optB88-vdW": 523.0}], "agreement": {"margin": 25.0, "all methods but RPBE": {"on_each_member's_sign": {"agree": 2, "disagree": 0}, "on_each_pair's_order": {"agree": 0, "disagree": 0, "too_close_to_tell": 1}}, "all methods": {"on_each_member's_sign": {"agree": 2, "disagree": 0}, "on_each_pair's_order": {"agree": 0, "disagree": 0, "too_close_to_tell": 1}}, "r²SCAN+rVV10 against rev-vdW-DF2": {"on_each_member's_sign": {"agree": 2, "disagree": 0}, "on_each_pair's_order": {"agree": 0, "disagree": 0, "too_close_to_tell": 1}, "mean_difference": 87.5, "mean_absolute_difference_as_percent_of_the_mean_size": 19.0, "mean_absolute_difference_in_changes_between_members_as_percent_of_their_mean_size": null}, "optB88-vdW against rev-vdW-DF2": {"on_each_member's_sign": {"agree": 2, "disagree": 0}, "on_each_pair's_order": {"agree": 0, "disagree": 0, "too_close_to_tell": 1}, "mean_difference": 12.5, "mean_absolute_difference_as_percent_of_the_mean_size": 8.1, "mean_absolute_difference_in_changes_between_members_as_percent_of_their_mean_size": null}}}, {"quantity": "the lowest temperature at which the precursor by itself goes on depositing its metal, or a carbide, nitride, oxide or phosphide of it, in K", "methods_and_checks": ["Our own mean-field simulations of thermal ALD on one face of the film, every 25 °C from 50 to 650 °C, with rate constants from plane-wave DFT: rev-vdW-DF2's structures and vibrations, and each functional's single points. Doses are 10 Pa of the precursor for 2 s and 100 Pa of each co-reactant for 10 s. optB88-vdW is close kin to rev-vdW-DF2, and RPBE has no dispersion, which can give a molecule a false barrier to landing. The model has only the film's own surface and buries free carbon only where a quantity says so, so it can miss the decomposition that ends a real window. It assumes that by-products never return, so that an uphill cycle can run, that a dose of Si or B limits itself, and that just one layer of a compound film can react in a cycle, and mixes freely. It also assumes that H and a co-reactant's own species don't crowd the precursor's, though in DFT's layers they do. Many windows rest on that, so a note gives rev-vdW-DF2's value with shared crowding where it differs. Each cycle has its own list of steps, whose choice can change a carbon-bearing precursor's growth hundreds of times, and decide whether there is any. A full layer can jam, since a step's products need their whole size in it, which can give a false lack of growth. Growth can be very sensitive to those sizes: making one residue 7% smaller cut one cycle's a hundredfold, and giving fragments that differ only in H their own sizes, in place of one, moved some onsets by over 200 K, in several functionals alike. Growth counts as the film's where it's near its composition, the precursor doesn't go on depositing with its residues, and no one foreign solid stays favoured, with over one atom a nm² of its foreign elements on the face, through all the doses (in unlimited growth, the precursor's) of the last cycle, or of most of the last ones where they swing. One usually is after some dose, so a real film may be impure. Growth doesn't count as self-limited where a longer dose of the precursor, or of a co-reactant with Al or Zn, was found to raise the deposit steeply, to several layers. All four functionals put every checked deposition from a halide, a carbonyl or RuO4 too far uphill, by about half of its enthalpy's mean size, so a lack of growth, or etching, may be false even where they agree. This model missed our pass mark against published processes (70% of each outcome right, and temperatures within 50 K, better than guessing their median and 75% in order). So did an earlier version, whose cases guided its changes. It ran at its own doses, on flat faces, and is fitted to no case, but wasn't built blind to any. Growth counted, self-limited or not, at any temperature that the paper tried, unless one foreign solid stayed favoured. The figures are rev-vdW-DF2's. Its new cases are too few for a pass. Of 6 processes that grew the metal, it grew it in 3, but all of those are just old cases with one more dose. In 6 that grew an oxide or a nitride, it grew no metal, but nothing else either. For 7 precursors, its temperatures of decomposition were a mean 219 K from the published ones (42% of the absolute temperature; +162 K with its sign), or 120 K (23%; +40 K) if their carbon can become graphite, against 85 K for guessing their median. Many of the published ones are only upper bounds, and one is disputed. On the old cases, which are no test of the changes, it grew the metal in 19 of the 24 that did (RPBE in 4, and rev-vdW-DF2 in 2 if every adsorbate crowds every other), and wrongly in 3 of the 11 that didn't. It was off by 78 K (16%; +58 K) in 18 lowest reported temperatures of growth, against 47 K for guessing, and by 267 K (50%; +255 K) in 8 of decomposition, or 126 K (24%; +37 K) with graphite, against 86 K. Temperatures outside 50 to 650 °C count as those ends, and without graphite 9 of the 15 precursors didn't decompose below 650 °C. Most of the processes that grew the metal burn the ligands of Ru, Rh or Ir, and none confirms the model's growth from a chloride, or of a silicide or an aluminide. The model also missed our pass mark on published processes for Co, Cu, Ni, Pt, W and four nitrides, with no silicide or aluminide among them. They were listed beforehand, but the model was then changed after runs on closely related cycles, and a few weren't calculated. In rev-vdW-DF2 it grew the metal in 13 of 15 that did (7 if every adsorbate crowds every other, and 4 in RPBE), though two of those were only a Cu precursor's own decomposition. The count stayed at 13 until more of nitrogen's steps were added, which made it 14, but that came after these results had been seen, so the gain is no test. It grew the metal in just 2 of 12 more that had been set aside as poorer tests. It grew a conducting nitride in 2 of 10 that did, and only from 450 °C. Of 28 that gave an oxide, another nitride or nothing, it wrongly grew the conductor in 11 (4 with that crowding), and nothing in 14. With O₂ or O₃ as the only co-reactant, all 12 processes of Co, Cu, Ni and W really gave oxides, but it gave the metal in 7. It was off by a mean 122 K (23% of the absolute temperature; +89 K with its sign) in 11 lowest reported temperatures of growth, most of all on the nitrides, against 79 K for guessing their median. In 11 temperatures of decomposition, many only bounds and none on Cu or Ni, it was off by 264 K (51%; +264 K), or 135 K (26%; +84 K) with graphite, against 66 K. Those figures count as 650 °C the 2 that didn't grow below that, and the 7 that didn't decompose (1 with graphite)."], "members": [{"member": "W(110)", "note": "None up to 923 K in r²SCAN+rVV10, optB88-vdW and RPBE. WBr4 (which is assumed to be as volatile as WCl4) leaves as fast as its vapour pressure in the model allows at 150 °C in rev-vdW-DF2; 200 °C in optB88-vdW. That rate is an upper bound, and the pressure can be several powers of ten off, so any etching, onset or end of growth there is unsure.", "rev-vdW-DF2": 748.0}, {"member": "tetragonal WSi₂(112)", "note": "None up to 923 K in r²SCAN+rVV10 and optB88-vdW. Any metal from the precursor by itself grows at this compound face's rates, though it would soon cover the face, so such growth may be false. WBr4 (which is assumed to be as volatile as WCl4) leaves as fast as its vapour pressure in the model allows at 150 °C in rev-vdW-DF2; 200 °C in optB88-vdW. That rate is an upper bound, and the pressure can be several powers of ten off, so any etching, onset or end of growth there is unsure. Near or below the simulated amounts of Br*, DFT's layers rebuild the face or react, so their saturation is unsure, and a real face may go on reacting.", "rev-vdW-DF2": 923.0, "RPBE": 623.0}]}, {"quantity": "the width of the film's window of self-limited growth up to 400 °C, in K (25 for each temperature in it)", "methods_and_checks": ["Our own mean-field simulations of thermal ALD on one face of the film, every 25 °C from 50 to 650 °C, with rate constants from plane-wave DFT: rev-vdW-DF2's structures and vibrations, and each functional's single points. Doses are 10 Pa of the precursor for 2 s and 100 Pa of each co-reactant for 10 s. optB88-vdW is close kin to rev-vdW-DF2, and RPBE has no dispersion, which can give a molecule a false barrier to landing. The model has only the film's own surface and buries free carbon only where a quantity says so, so it can miss the decomposition that ends a real window. It assumes that by-products never return, so that an uphill cycle can run, that a dose of Si or B limits itself, and that just one layer of a compound film can react in a cycle, and mixes freely. It also assumes that H and a co-reactant's own species don't crowd the precursor's, though in DFT's layers they do. Many windows rest on that, so a note gives rev-vdW-DF2's value with shared crowding where it differs. Each cycle has its own list of steps, whose choice can change a carbon-bearing precursor's growth hundreds of times, and decide whether there is any. A full layer can jam, since a step's products need their whole size in it, which can give a false lack of growth. Growth can be very sensitive to those sizes: making one residue 7% smaller cut one cycle's a hundredfold, and giving fragments that differ only in H their own sizes, in place of one, moved some onsets by over 200 K, in several functionals alike. Growth counts as the film's where it's near its composition, the precursor doesn't go on depositing with its residues, and no one foreign solid stays favoured, with over one atom a nm² of its foreign elements on the face, through all the doses (in unlimited growth, the precursor's) of the last cycle, or of most of the last ones where they swing. One usually is after some dose, so a real film may be impure. Growth doesn't count as self-limited where a longer dose of the precursor, or of a co-reactant with Al or Zn, was found to raise the deposit steeply, to several layers. All four functionals put every checked deposition from a halide, a carbonyl or RuO4 too far uphill, by about half of its enthalpy's mean size, so a lack of growth, or etching, may be false even where they agree. This model missed our pass mark against published processes (70% of each outcome right, and temperatures within 50 K, better than guessing their median and 75% in order). So did an earlier version, whose cases guided its changes. It ran at its own doses, on flat faces, and is fitted to no case, but wasn't built blind to any. Growth counted, self-limited or not, at any temperature that the paper tried, unless one foreign solid stayed favoured. The figures are rev-vdW-DF2's. Its new cases are too few for a pass. Of 6 processes that grew the metal, it grew it in 3, but all of those are just old cases with one more dose. In 6 that grew an oxide or a nitride, it grew no metal, but nothing else either. For 7 precursors, its temperatures of decomposition were a mean 219 K from the published ones (42% of the absolute temperature; +162 K with its sign), or 120 K (23%; +40 K) if their carbon can become graphite, against 85 K for guessing their median. Many of the published ones are only upper bounds, and one is disputed. On the old cases, which are no test of the changes, it grew the metal in 19 of the 24 that did (RPBE in 4, and rev-vdW-DF2 in 2 if every adsorbate crowds every other), and wrongly in 3 of the 11 that didn't. It was off by 78 K (16%; +58 K) in 18 lowest reported temperatures of growth, against 47 K for guessing, and by 267 K (50%; +255 K) in 8 of decomposition, or 126 K (24%; +37 K) with graphite, against 86 K. Temperatures outside 50 to 650 °C count as those ends, and without graphite 9 of the 15 precursors didn't decompose below 650 °C. Most of the processes that grew the metal burn the ligands of Ru, Rh or Ir, and none confirms the model's growth from a chloride, or of a silicide or an aluminide. The model also missed our pass mark on published processes for Co, Cu, Ni, Pt, W and four nitrides, with no silicide or aluminide among them. They were listed beforehand, but the model was then changed after runs on closely related cycles, and a few weren't calculated. In rev-vdW-DF2 it grew the metal in 13 of 15 that did (7 if every adsorbate crowds every other, and 4 in RPBE), though two of those were only a Cu precursor's own decomposition. The count stayed at 13 until more of nitrogen's steps were added, which made it 14, but that came after these results had been seen, so the gain is no test. It grew the metal in just 2 of 12 more that had been set aside as poorer tests. It grew a conducting nitride in 2 of 10 that did, and only from 450 °C. Of 28 that gave an oxide, another nitride or nothing, it wrongly grew the conductor in 11 (4 with that crowding), and nothing in 14. With O₂ or O₃ as the only co-reactant, all 12 processes of Co, Cu, Ni and W really gave oxides, but it gave the metal in 7. It was off by a mean 122 K (23% of the absolute temperature; +89 K with its sign) in 11 lowest reported temperatures of growth, most of all on the nitrides, against 79 K for guessing their median. In 11 temperatures of decomposition, many only bounds and none on Cu or Ni, it was off by 264 K (51%; +264 K), or 135 K (26%; +84 K) with graphite, against 66 K. Those figures count as 650 °C the 2 that didn't grow below that, and the 7 that didn't decompose (1 with graphite)."], "members": [{"member": "W(110)", "note": "With shared crowding, 0 K. At 300 °C rev-vdW-DF2 favours solid WSi2 after Si2H6, by 0.54 eV an atom. The model keeps such atoms on top, for another dose to remove, so a real film may be less pure, or that solid. WBr4 (which is assumed to be as volatile as WCl4) leaves as fast as its vapour pressure in the model allows at 150 to 175 °C in rev-vdW-DF2; 75 and 125 °C in r²SCAN+rVV10; 150 to 225 °C in optB88-vdW. That rate is an upper bound, and the pressure can be several powers of ten off, so any etching, onset or end of growth there is unsure. ", "rev-vdW-DF2": 250.0, "r²SCAN+rVV10": 200.0, "optB88-vdW": 275.0, "RPBE": 375.0}, {"member": "tetragonal WSi₂(112)", "note": "With shared crowding, 0 K. Any metal from the precursor by itself grows at this compound face's rates, though it would soon cover the face, so such growth may be false. WBr4 (which is assumed to be as volatile as WCl4) leaves as fast as its vapour pressure in the model allows at 150 °C in rev-vdW-DF2; 200 to 225 °C in optB88-vdW. That rate is an upper bound, and the pressure can be several powers of ten off, so any etching, onset or end of growth there is unsure. At 200 to 225 °C in rev-vdW-DF2 the face grows under a layer of WBr3*, whose volatility is assumed and whose size is rough, so that growth may be false. In rev-vdW-DF2 at 275 to 400 °C a dose converts or removes nearly all of the main solid in the one layer within reach, so with a deeper reach it might go on. Near or below the simulated amounts of Br* and Si*, DFT's layers rebuild the face or react, so their saturation is unsure, and a real face may go on reacting.", "rev-vdW-DF2": 225.0, "r²SCAN+rVV10": 100.0, "optB88-vdW": 150.0, "RPBE": 0.0}], "agreement": {"margin": 25.0, "all methods but RPBE": {"on_each_member's_sign": {"agree": 2, "disagree": 0}, "on_each_pair's_order": {"agree": 0, "disagree": 0, "too_close_to_tell": 1}}, "all methods": {"on_each_member's_sign": {"agree": 1, "disagree": 0, "too_close_to_tell": 1}, "on_each_pair's_order": {"agree": 0, "disagree": 0, "too_close_to_tell": 1}}, "r²SCAN+rVV10 against rev-vdW-DF2": {"on_each_member's_sign": {"agree": 2, "disagree": 0}, "on_each_pair's_order": {"agree": 0, "disagree": 0, "too_close_to_tell": 1}, "mean_difference": -87.5, "mean_absolute_difference_as_percent_of_the_mean_size": 36.8, "mean_absolute_difference_in_changes_between_members_as_percent_of_their_mean_size": null}, "optB88-vdW against rev-vdW-DF2": {"on_each_member's_sign": {"agree": 2, "disagree": 0}, "on_each_pair's_order": {"agree": 0, "disagree": 0, "too_close_to_tell": 1}, "mean_difference": -25.0, "mean_absolute_difference_as_percent_of_the_mean_size": 21.1, "mean_absolute_difference_in_changes_between_members_as_percent_of_their_mean_size": null}, "RPBE against rev-vdW-DF2": {"on_each_member's_sign": {"agree": 1, "disagree": 0, "too_close_to_tell": 1}, "on_each_pair's_order": {"agree": 0, "disagree": 0, "too_close_to_tell": 1}, "mean_difference": -50.0, "mean_absolute_difference_as_percent_of_the_mean_size": 73.7, "mean_absolute_difference_in_changes_between_members_as_percent_of_their_mean_size": null}}}]}